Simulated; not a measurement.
{"material": "amorphous Si₄₇Ta₃₃Sc₂₀ oxide", "family": "silicate, aluminate and oxynitride glasses", "design": {"Al": 0, "Mg": 0, "Sr": 0, "La": 0, "Y": 0, "Sc": 20, "Ta": 33, "Ti": 0, "nitrogen": 0}, "nominal_atomic_percent": {"Si": 15.33, "Ta": 10.77, "Sc": 6.53, "O": 67.37}, "method": "One small cell of this glass, which a learned potential quenched from the melt. r²SCAN in the DFT code relaxed the atoms without spin, in a cell whose volume the potential had set, and HSE06 was run on the result. A gap lies between a cell's highest filled and lowest empty levels at Γ, so tail and defect states count. The formation energy is from the elements' crystals and O₂ and N₂ molecules, with no correction. The quench is many orders of magnitude faster than any real melt's, and the glass has no hydrogen or pores, so a deposited film may be denser or lighter. This composition may crystallise or unmix when it is really melted.", "check_against_measurements": "None of these values has been checked against measurements.", "atoms_in_the_cell": {"O": 53, "Sc": 6, "Si": 12, "Ta": 8}, "shows_crystalline_order": false, "formation_energy_ev_per_atom": -3.065, "r2scan_gap_ev": 4.058, "hse06_gap_ev": 5.188, "relaxation": {"converged": true, "steps": 10, "energy_change_ev": -0.238, "largest_force_left_ev_per_angstrom": 0.045}, "structure_from_the_learned_potential": {"cubic_cell_side_angstrom": 10.509, "positions_angstrom": {"O": [[2.282, 6.603, 4.528], [4.055, 4.124, 1.791], [4.992, 2.224, 0.17], [7.776, 1.825, 10.182], [5.912, 1.498, 2.597], [6.327, 4.259, 3.338], [1.6, 3.307, 0.868], [6.181, 9.634, 3.551], [3.098, 5.131, 7.065], [9.026, 0.337, 8.316], [5.67, 10.183, 6.174], [0.327, 2.131, 7.582], [10.398, 0.63, 0.186], [0.923, 9.184, 4.339], [9.458, 0.659, 5.827], [0.079, 2.008, 3.898], [5.149, 0.979, 8.423], [2.388, 3.115, 3.453], [9.817, 8.859, 1.704], [6.748, 4.358, 0.704], [0.032, 6.071, 7.481], [5.389, 7.096, 0.054], [7.324, 10.1, 1.298], [0.672, 4.46, 5.674], [9.838, 3.666, 9.316], [1.944, 0.711, 2.507], [4.224, 6.882, 2.516], [2.125, 8.073, 2.083], [2.756, 2.049, 9.148], [5.404, 4.303, 6.036], [5.344, 6.13, 7.998], [2.244, 0.972, 5.119], [8.313, 5.87, 9.402], [1.929, 5.485, 2.258], [4.865, 3.602, 8.506], [3.82, 9.053, 4.741], [5.533, 8.794, 8.461], [7.878, 5.805, 5.119], [3.364, 9.845, 7.448], [8.63, 8.255, 4.56], [7.327, 7.433, 2.273], [0.866, 10.068, 7.318], [0.418, 7.955, 9.19], [4.674, 9.886, 1.37], [8.134, 2.603, 4.625], [2.28, 9.572, 10.329], [3.363, 7.542, 9.185], [8.207, 7.628, 7.047], [1.952, 7.868, 6.782], [8.432, 8.768, 9.666], [8.632, 0.293, 3.394], [6.139, 7.749, 5.335], [7.962, 3.87, 7.06]], "Sc": [[6.011, 6.118, 1.815], [3.76, 8.288, 0.855], [0.9, 2.384, 9.818], [1.068, 9.798, 1.552], [9.983, 4.005, 7.288], [7.882, 3.823, 9.454]], "Si": [[5.934, 10.468, 2.119], [5.423, 9.149, 4.931], [4.655, 4.766, 7.405], [10.178, 0.707, 7.252], [2.423, 3.961, 2.055], [5.004, 7.344, 9.002], [7.719, 7.372, 5.534], [9.206, 1.377, 4.407], [2.632, 6.767, 2.942], [4.338, 2.186, 9.191], [1.669, 1.687, 3.74], [4.968, 10.103, 7.648]], "Ta": [[2.13, 9.593, 5.533], [1.617, 5.95, 6.227], [7.12, 4.099, 5.222], [8.633, 0.173, 10.189], [9.137, 7.302, 8.665], [8.356, 8.943, 2.795], [5.66, 3.161, 1.686], [1.958, 8.831, 8.626]]}}, "structure_relaxed_by_dft": {"cubic_cell_side_angstrom": 10.509, "positions_angstrom": {"O": [[2.34, 6.6, 4.52], [4.055, 4.142, 1.806], [4.938, 2.252, 0.179], [7.758, 1.807, 10.166], [5.979, 1.495, 2.529], [6.299, 4.167, 3.387], [1.609, 3.313, 0.863], [6.194, 9.653, 3.559], [3.057, 5.124, 7.074], [9.114, 0.384, 8.356], [5.689, 10.207, 6.177], [0.365, 2.186, 7.558], [10.341, 0.627, 0.251], [0.949, 9.168, 4.351], [9.466, 0.642, 5.848], [0.029, 2.092, 3.953], [5.177, 0.959, 8.465], [2.371, 3.111, 3.443], [9.834, 8.728, 1.734], [6.732, 4.362, 0.714], [0.052, 6.071, 7.516], [5.396, 7.14, 0.016], [7.373, 10.062, 1.307], [0.646, 4.541, 5.638], [9.844, 3.646, 9.321], [1.793, 0.728, 2.514], [4.241, 6.89, 2.468], [2.15, 8.091, 2.102], [2.721, 1.946, 9.154], [5.393, 4.281, 6.07], [5.302, 6.097, 8.017], [2.188, 0.992, 5.118], [8.362, 5.878, 9.411], [1.942, 5.497, 2.25], [4.753, 3.569, 8.498], [3.835, 9.073, 4.732], [5.59, 8.771, 8.401], [7.849, 5.766, 5.088], [3.395, 9.848, 7.481], [8.674, 8.192, 4.538], [7.324, 7.416, 2.29], [0.912, 10.131, 7.319], [0.43, 7.997, 9.174], [4.717, 9.888, 1.346], [8.068, 2.54, 4.675], [2.261, 9.593, 10.36], [3.377, 7.618, 9.177], [8.203, 7.56, 7.025], [1.907, 7.904, 6.781], [8.439, 8.753, 9.609], [8.728, 0.242, 3.401], [6.153, 7.766, 5.32], [7.976, 3.872, 7.074]], "Sc": [[6.007, 6.176, 1.728], [3.742, 8.324, 0.821], [0.888, 2.368, 9.846], [1.047, 9.766, 1.577], [9.991, 4.026, 7.259], [7.939, 3.807, 9.475]], "Si": [[5.975, 10.451, 2.111], [5.43, 9.175, 4.936], [4.603, 4.745, 7.415], [10.224, 0.759, 7.249], [2.414, 3.966, 2.06], [5.001, 7.365, 8.969], [7.718, 7.341, 5.507], [9.185, 1.368, 4.436], [2.658, 6.778, 2.934], [4.293, 2.142, 9.199], [1.601, 1.715, 3.76], [4.986, 10.1, 7.645]], "Ta": [[2.138, 9.618, 5.542], [1.612, 5.984, 6.204], [7.079, 4.071, 5.223], [8.626, 0.171, 10.177], [9.163, 7.292, 8.636], [8.387, 8.909, 2.79], [5.644, 3.167, 1.689], [1.946, 8.894, 8.622]]}}, "run_times": ["a learned potential's quench at 7 K/ps in LAMMPS, 4 melts to a run, 4 runs (399 to 402 atoms): 2,852 to 2,898 s each on 4 vCPUs (AMD EPYC).", "a learned potential's quench of 6 small cells in LAMMPS (80 atoms): 245 s on 4 vCPUs (AMD EPYC).", "r²SCAN relaxation, 6 runs (79 to 83 atoms): 32 to 65 s each on 16 vCPUs (AMD EPYC, Intel Xeon).", "r²SCAN single point, 6 runs (79 to 83 atoms): 5 to 6 s each on 16 vCPUs (AMD EPYC).", "HSE06 single point, 6 runs (79 to 83 atoms): 13 to 23 s each on 16 vCPUs (AMD EPYC, Intel Xeon)."]}